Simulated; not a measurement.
{"material": "P6₃/mmc Pr(0001) on Fdd2 Ba₃P₄(010)", "family": "metals on semiconductors and insulators", "design": {"substrate": "Ba3P4", "film": "Pr", "fit": 1}, "method": "One abrupt interface between two stoichiometric slabs in vacuum, at 0 K, with the film strained to the substrate. Indices are on the axes of each space group's standard setting. Each crystal was relaxed beforehand in r²SCAN+rVV10 in VASP. The learned potential PET-MAD ranked its faces and endings, and with D3 chose the arrangement, and but for magnetic metals and some other magnets set the film's thinning and inner displacements and each slab's far face, which DFT holds as they are. r²SCAN+rVV10 in our DFT code (PAW, 480 eV, dipole correction) relaxed up to 6 Å on each side of the interface, and the same atoms of each slab alone, for up to three pairs of endings. The values are those of the pair with the highest work of separation less the cost of its two cuts, which is the potential's less what the bare slabs gain in DFT. Band edges are those of the unstrained bulk crystals in HSE06, plus any spin–orbit shift from r²SCAN in VASP, lined up by the atoms' potentials in each slab's middle, and followed to the interface along any field there.", "check_against_measurements": {"summary": "The barriers were compared with published measurements on 249 pairs, whatever face was measured and with a pair's two barriers related by its measured gap, and were 0.45 eV off for electrons and 0.53 for holes (root mean square), with the largest misses on wide gaps. Their differences between two substrates under one metal beat predicting none, though for electrons only narrowly without the gaps of over 5 eV, but those between two metals on one substrate didn't: they were 0.44 eV off against 0.38, though 70% of those measured at 0.2 eV or more had the right sign. The works were compared with those of 62 pairs, mostly from liquid drops on ceramics or glass and then raised by 28% (the median by which the solid metals' calculated surface energies exceed their liquids' measured surface tensions), and were 0.76 J/m² too high on average, most of all on nitrides, SiC and diamond, and their differences were worse than predicting none (1.04 against 0.54 J/m²). The dipole is unchecked. Where two metals' barriers were calculated to differ by 0.65 eV or more, the measured difference was typically a third of that, so a ranking of metals is the calculation's, and may not hold in real contacts. The 25 electron barriers that were calculated at 0.6 eV or less, with 1.5 eV or more for holes, were 0.5 eV too low on average. About a fifth of the library was added after this comparison: most of its magnets, ordered alloys and semimetals, every crystal of over 24 atoms, and those with Pr, Nd or a noble gas. Eleven electron barriers with those metals, seven of them Cr's, were then 0.77 eV off, or 0.43 without Cr on BN, which was 2.2 eV too low. Three more were stopped unfinished.", "properties": {"electron barrier": {"bar": "missed, with an error in a change of substrate of 0.63 eV, against a bar of 0.40 and 1.31 for predicting no change", "least_change_taken_as_resolved": "0.65 eV"}, "hole barrier": {"bar": "missed, with an error in a change of substrate of 0.80 eV, against a bar of 0.40 and 1.71 for predicting no change", "least_change_taken_as_resolved": "0.8 eV"}}, "failed": {"a barrier's change between two metals on one substrate": "an error of 0.44 eV, against a bar of 0.40 and 0.38 for predicting no change", "work of separation": "an error in a change of 1.04 J/m², against a bar of 0.45 and 0.54 for predicting no change"}}, "known_limit": "Against measurements of liquid metals on crystals with a gap, this method's works of separation did worse than predicting no change. They are those of ideal, clean faces, and can be many times the measured ones, above all on diamond, SiC and nitrides. Our DFT code often warns that a k-mesh, which is shifted off Γ, lacks the crystal's symmetry. For 107 bulk crystals with that warning, the HSE06 gaps were within 0.1 eV of VASP's. Its effect on the slabs is untested.", "warnings": ["The 4f electrons of Pr are held in the core, as for a trivalent atom, by pslibrary's PAW files with an added f projector that was set by agreement with VASP.", "Nothing tests how far the two crystals would react in time, or whether this interface could be grown. Other faces, endings or oxygen contents can give very different values."], "caution": "Some of these results are doubtful; see the notes after them.", "substrate": {"formula": "Ba3P4", "space_group": "Fdd2", "lattice_lengths_A": [14.824, 18.217, 6.184], "face": "(010)", "cells_in_the_ending": 1, "outer_planes_before_relaxing": "BaP, BaP₂ at 1.5 Å, BaP at 2.9 Å", "on_the_relaxed_bare_face": "each element's outermost atom lies at a depth of 0.0 Å for Ba and 0.1 Å for P", "hse06_gap_eV": 1.07, "r2scan_rvv10_gap_without_spin_orbit_coupling_eV": 0.64, "spin_orbit_coupling_included": true, "bare_ionisation_energy_eV": 3.36, "bare_electron_affinity_eV": 2.29}, "film": {"formula": "Pr", "space_group": "P6_3/mmc", "lattice_lengths_A": [3.727, 3.727, 11.948], "face": "(0001)", "cells_in_the_ending": 1, "outer_planes_before_relaxing": "Pr, Pr at 3.0 Å", "note": "The lattice lengths are the unstrained crystal's, and the bare levels the strained film's.", "bare_work_function_eV": 3.42}, "fit": "8 cells of Pr(0001) on 2 of Ba₃P₄(010), with [1-100] along [001], in 91.7 Å² and 102 atoms; the film is strained by −0.6% and −4.2% in the plane and +3.2% along its normal", "values": {"electron_barrier_eV": 0.21, "hole_barrier_eV": 0.86, "work_of_separation_J_per_m2": 1.44, "shortest_distance_across_A": 2.79, "interface_dipole_eV": 0.93}, "standard_errors": {"electron_barrier_eV": 0.2, "hole_barrier_eV": 0.2, "interface_dipole_eV": 0.2}, "definitions": {"electron_barrier_eV": "The substrate's conduction edge less the Fermi level.", "hole_barrier_eV": "The Fermi level less the substrate's valence edge.", "work_of_separation_J_per_m2": "The energy to part the interface into two relaxed slabs, with the film still strained.", "shortest_distance_across_A": "The shortest distance between an atom of the substrate and one of the film.", "interface_dipole_eV": "How far joining raises the film's levels against the substrate's, from where a common vacuum level puts them.", "standard_errors": "Rough allowances for tied endings, a field in a slab, charge in r²SCAN's bands or a semimetal's gap on the k-mesh. They aren't statistical, and leave out the method's own error."}, "search": ["the learned potential PET-MAD, with D3's dispersion, relaxed 32 placings, and has a work of separation of 1.51 J/m² for this one", "Ba₃P₄ ends, before relaxing and in one cell of its face, in BaP, BaP₂ at 1.5 Å, BaP at 2.9 Å", "Pr ends, before relaxing and in one cell of its face, in Pr, Pr at 3.0 Å", "the potential has no spin, and was given La in place of Pr"], "other_endings": [], "bonding": "shortest distance across 2.79 Å (Pr–P, the film's atom first); contacts within 1.17 times their covalent radii and 0.7 Å of both atoms' shortest: Pr–P 13.1 per nm² at 2.79–3.41 Å, Pr–Ba 5.5 per nm² at 3.47–4.03 Å", "structure": {"cell_A": [[6.184, 0.0, 0.0], [0.0, 14.824, 0.0], [0.0, 0.0, 46.08]], "symbols": "Ba P P Ba P P Ba Ba P P Ba P P Ba Ba P P Ba P P Ba Ba P P Ba P P Ba Ba P P Ba P P Ba Ba P P Ba P P Ba Ba P P Ba P P Ba Ba P P Ba P P Ba Ba P P Ba P P Ba Ba P P Ba P P Ba Pr Pr Pr Pr Pr Pr Pr Pr Pr Pr Pr Pr Pr Pr Pr Pr Pr Pr Pr Pr Pr Pr Pr Pr Pr Pr Pr Pr Pr Pr Pr Pr", "substrate_atoms": 70, "positions_from_the_learned_potential_A": [[1.75, 3.88, 6.89], [4.83, 5.07, 6.96], [6.15, 6.25, 8.29], [0.04, 14.69, 8.52], [3.07, 1.13, 8.23], [1.71, 2.29, 9.63], [4.76, 3.57, 9.83], [0.05, 7.35, 11.38], [3.23, 5.96, 11.49], [4.6, 4.86, 12.84], [1.55, 3.71, 12.9], [4.6, 2.55, 12.95], [3.22, 1.43, 14.29], [0.05, 0.08, 14.37], [4.69, 3.78, 15.97], [1.68, 5.14, 16.06], [3.05, 6.26, 17.39], [3.1, 0.0, 17.45], [6.15, 1.15, 17.51], [4.77, 2.27, 18.84], [1.6, 3.63, 18.93], [3.15, 7.33, 20.53], [0.13, 5.98, 20.61], [1.51, 4.86, 21.95], [4.64, 3.71, 22.0], [1.51, 2.55, 22.06], [0.12, 1.44, 23.4], [3.2, 0.14, 23.38], [1.48, 3.72, 25.09], [4.64, 5.23, 24.98], [6.11, 6.13, 26.39], [0.0, 0.09, 26.58], [3.07, 1.0, 26.45], [1.1, 3.02, 28.5], [4.25, 3.56, 27.58], [4.85, 11.29, 6.89], [1.73, 12.48, 6.96], [3.05, 13.66, 8.29], [3.13, 7.27, 8.52], [6.16, 8.54, 8.23], [4.8, 9.7, 9.63], [1.67, 10.98, 9.83], [3.15, 14.76, 11.38], [0.14, 13.37, 11.49], [1.51, 12.27, 12.84], [4.64, 11.12, 12.9], [1.51, 9.96, 12.95], [0.13, 8.85, 14.29], [3.15, 7.49, 14.37], [1.6, 11.2, 15.97], [4.77, 12.55, 16.06], [6.15, 13.67, 17.39], [0.0, 7.41, 17.45], [3.05, 8.57, 17.51], [1.68, 9.68, 18.84], [4.69, 11.04, 18.93], [0.05, 14.75, 20.53], [3.22, 13.39, 20.61], [4.6, 12.27, 21.95], [1.55, 11.12, 22.0], [4.6, 9.96, 22.06], [3.25, 8.89, 23.48], [0.1, 7.52, 23.47], [4.73, 11.25, 25.12], [1.58, 12.65, 24.94], [3.02, 13.65, 26.32], [3.05, 7.48, 26.48], [6.07, 8.29, 26.99], [4.75, 11.85, 28.65], [1.69, 11.12, 27.63], [6.03, 14.49, 39.19], [4.05, 14.5, 36.36], [4.08, 1.4, 33.15], [3.01, 14.71, 29.25], [6.03, 3.37, 39.19], [4.05, 3.38, 36.36], [4.58, 5.02, 33.05], [2.7, 3.9, 30.84], [2.94, 1.52, 39.19], [0.96, 1.53, 36.36], [1.09, 3.39, 33.79], [5.98, 1.93, 30.76], [6.03, 7.08, 39.19], [4.05, 7.09, 36.36], [4.37, 8.78, 33.39], [3.22, 7.39, 30.7], [2.94, 5.22, 39.19], [0.96, 5.23, 36.36], [1.16, 6.99, 32.92], [0.17, 5.84, 29.31], [6.03, 10.78, 39.19], [4.05, 10.79, 36.36], [4.17, 12.85, 33.28], [3.03, 11.08, 31.0], [2.94, 8.93, 39.19], [0.96, 8.94, 36.36], [0.99, 10.64, 33.36], [5.82, 9.29, 29.84], [2.94, 12.64, 39.19], [0.96, 12.65, 36.36], [1.34, 14.39, 33.19], [0.02, 13.11, 30.73]], "relaxed_positions_A": [[1.75, 3.88, 6.89], [4.83, 5.07, 6.96], [6.15, 6.25, 8.29], [0.04, 14.69, 8.52], [3.07, 1.13, 8.23], [1.71, 2.29, 9.63], [4.76, 3.57, 9.83], [0.05, 7.35, 11.38], [3.23, 5.96, 11.49], [4.6, 4.86, 12.84], [1.55, 3.71, 12.9], [4.6, 2.55, 12.95], [3.22, 1.43, 14.29], [0.05, 0.08, 14.37], [4.69, 3.78, 15.97], [1.68, 5.14, 16.06], [3.05, 6.26, 17.39], [3.1, 0.0, 17.45], [6.15, 1.15, 17.51], [4.77, 2.27, 18.84], [1.6, 3.63, 18.93], [3.15, 7.33, 20.53], [0.13, 5.98, 20.61], [1.51, 4.86, 21.95], [4.64, 3.71, 22.0], [1.51, 2.55, 22.06], [0.11, 1.43, 23.38], [3.19, 0.12, 23.4], [1.44, 3.71, 25.1], [4.62, 5.24, 25.0], [6.08, 6.12, 26.44], [0.02, 0.05, 26.58], [3.09, 0.94, 26.49], [1.0, 3.11, 28.46], [4.18, 3.54, 27.53], [4.85, 11.29, 6.89], [1.73, 12.48, 6.96], [3.05, 13.66, 8.29], [3.13, 7.27, 8.52], [6.16, 8.54, 8.23], [4.8, 9.7, 9.63], [1.67, 10.98, 9.83], [3.15, 14.76, 11.38], [0.14, 13.37, 11.49], [1.51, 12.27, 12.84], [4.64, 11.12, 12.9], [1.51, 9.96, 12.95], [0.13, 8.85, 14.29], [3.15, 7.49, 14.37], [1.6, 11.2, 15.97], [4.77, 12.55, 16.06], [6.15, 13.67, 17.39], [0.0, 7.41, 17.45], [3.05, 8.57, 17.51], [1.68, 9.68, 18.84], [4.69, 11.04, 18.93], [0.05, 14.75, 20.53], [3.22, 13.39, 20.61], [4.6, 12.27, 21.95], [1.55, 11.12, 22.0], [4.6, 9.96, 22.06], [3.24, 8.85, 23.44], [0.07, 7.51, 23.5], [4.7, 11.2, 25.12], [1.57, 12.6, 24.91], [3.05, 13.59, 26.27], [2.98, 7.49, 26.45], [5.99, 8.28, 27.04], [4.74, 11.93, 28.63], [1.64, 11.11, 27.63], [4.96, 14.54, 39.31], [2.98, 14.55, 36.48], [3.74, 1.44, 33.13], [3.08, 14.6, 29.23], [4.96, 3.42, 39.31], [2.98, 3.43, 36.48], [4.08, 5.28, 33.32], [2.72, 3.93, 30.65], [1.87, 1.57, 39.31], [-0.11, 1.58, 36.48], [0.79, 3.44, 33.66], [6.03, 1.96, 30.72], [4.96, 7.13, 39.31], [2.98, 7.14, 36.48], [4.0, 8.93, 33.47], [2.98, 7.44, 30.49], [1.87, 5.27, 39.31], [-0.11, 5.28, 36.48], [0.84, 7.04, 33.01], [-0.02, 5.83, 29.41], [4.96, 10.83, 39.31], [2.98, 10.84, 36.48], [3.9, 12.79, 33.54], [2.97, 11.08, 30.88], [1.87, 8.98, 39.31], [-0.11, 8.99, 36.48], [0.73, 10.73, 33.43], [5.69, 9.37, 29.89], [1.87, 12.68, 39.31], [-0.11, 12.69, 36.48], [0.88, 14.54, 33.58], [0.0, 13.08, 30.75]], "largest_force_eV_per_A": 0.078}, "notes_on_the_results": {"warnings": ["The Fermi level has reached r²SCAN's own conduction band, whose carriers hold it back, so the barriers are less sure. The edges are read just behind the relaxed atoms.", "The joined cell has rearranged, moving an atom of P in Ba₃P₄ by 2.3 Å, and another search could end elsewhere.", "The crystals have begun to react or mix, and the values include that. These atoms have lost at least half of their shortest bonds to their own crystal, and are bonded to the other: 4 P of Ba₃P₄ (from P to Pr)."]}, "run_times": ["structure search with the learned potential PET-MAD and D3 (102 atoms): 154 s on 16 vCPUs (AMD EPYC).", "r²SCAN+rVV10 potentials and edges of a bulk crystal in our DFT code (14 atoms): 18 s on 16 vCPUs (Intel Xeon).", "HSE06 band edges of a bulk crystal in our DFT code (14 atoms): 19 s on 16 vCPUs (AMD EPYC).", "r²SCAN+rVV10 relaxation of a slab in our DFT code, 2 runs (70 to 102 atoms): 105 to 1,204 s each on 16 vCPUs (AMD EPYC, Intel Xeon).", "r²SCAN+rVV10 single point of a slab in our DFT code, 2 runs (70 to 102 atoms): 66 to 263 s each on 16 vCPUs (AMD EPYC, Intel Xeon).", "r²SCAN+rVV10 relaxation of a slab in our DFT code (32 atoms): 750 s on 16 vCPUs (AMD EPYC).", "r²SCAN+rVV10 single point of a slab in our DFT code (32 atoms): 86 s on 16 vCPUs (AMD EPYC)."]}